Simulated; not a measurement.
{"formula": "CuMo6Te6", "space_group": "C2/m", "property": "orbital make-up of the electronic states", "method": {"name": "r²SCAN+rVV10, with Löwdin's projections of the states", "program": "our DFT code", "known_error": "In our tests on 61 crystals, our DFT code and VASP agreed within 0.05 eV on a centre and 1 point on a share nine times in ten, but another choice of orbitals often changes a share by 10 to 60% of itself, and typically moves a centre by 0.1 eV, or by 0.3 for an early metal's d and 0.7 for a metal's p."}, "notes": ["Our DFT code projects the states on free atoms' orbitals, made orthogonal by Löwdin's method, and our own script averages over energy, so counts and shares are approximate.", "A shell's centre is the mean energy of the middle 80% of its filled states, over all its element's atoms, and its marks are the means around their 10% and 90% points. Its count includes its share of the bonds, so a formally empty shell has one too.", "Energies are from the Fermi level, and states are counted down to −12 eV, or −17 for Mo 4d, Te 5s and Te 5p. A shell may have gaps between its marks, so its centre is a mean and needn't be a level. Weight in a distant band can pull a mark far out, and the centre too.", "Densities of states are of both spins, and are converged to about 5%, except beside narrow peaks and in dips. Those at the Fermi level are averaged over about 0.1 eV, so beside a steep edge they take in its tail.", "The rest of the states lies in shells that aren't named, such as most elements' outer s, or in no orbital, as between the atoms. Most metals' empty p shells aren't projected on, so their neighbours' counts and shares take in part of that weight.", "These states are calculated without spin–orbit coupling, which would split Te 5p."], "caution": "The crystal's structure or ground state is in some doubt; see the notes after the results.", "structure": {"cell": {"a": 17.52, "b": 4.563, "c": 9.338, "beta": 121.46}, "sites": [["Cu", "2a", 0, 0, 0], ["Mo", "4i", 0.149, 0, 0.9239], ["Mo", "4i", 0.2892, 0, 0.8879], ["Mo", "4i", 0.3121, 0, 0.1904], ["Te", "4i", 0.1189, 0, 0.5974], ["Te", "4i", 0.1685, 0, 0.2475], ["Te", "4i", 0.4667, 0, 0.1726]], "relaxed_in": "r²SCAN+rVV10", "starting_structure": "a guess, made by putting other elements into another crystal's structure, and relaxing or resizing it with learned potentials"}, "values": {"filled_shells": {"Cu 3d": {"electrons_per_atom": 9.8, "centre_eV": -2.25, "lower_mark_eV": -3.4, "upper_mark_eV": -1.2}, "Mo 4d": {"electrons_per_atom": 5.2, "centre_eV": -2.45, "lower_mark_eV": -5.0, "upper_mark_eV": -0.7}, "Te 5s": {"electrons_per_atom": 1.8, "centre_eV": -11.29, "lower_mark_eV": -12.0, "upper_mark_eV": -6.6}, "Te 5p": {"electrons_per_atom": 4.3, "centre_eV": -2.95, "lower_mark_eV": -5.0, "upper_mark_eV": -0.8}}, "states_at_the_fermi_level_per_eV_per_atom": 0.32, "mean_states_per_eV_per_atom_in_ranges_from_the_fermi_level": {"−1.5 to 0 eV": 0.94, "−0.3 to 0 eV": 0.33, "0 to 0.3 eV": 0.17, "0 to 1.5 eV": 0.3}, "shares_at_the_fermi_level_percent": {"Te 5p": 54, "Mo 4d": 34, "Cu 3d": 8, "Te 5s": 1, "the rest": 3}, "states_at_the_fermi_level_per_eV_per_atom_of_its_element": {"Cu 3d": 0.34, "Mo 4d": 0.24, "Te 5s": 0.005, "Te 5p": 0.38}}, "ground_state": {"method": "r²SCAN+rVV10", "program": "our DFT code", "energy_above_hull_meV_per_atom": 17, "magnetic_order": "none"}, "notes_on_the_results": {"notes": ["Within 1.5 eV of the Fermi level the density of states, per eV and atom and averaged over about 0.1 eV, is highest (1.52) at −1.40 eV. It stays above half of that from −2.68 to −0.48 eV, which reaches beyond those 1.5 eV. Within 1.5 eV of the Fermi level it is lowest (0.060) at +0.60 eV.", "The remaining notes are on the crystal's structure and ground state.", "The crystal lies 17 meV per atom above another structure of this formula, one built by analogy with a form of AgMo₆Te₆, in space group C2."]}, "run_times": {"this_property": ["Our DFT code, r²SCAN+rVV10 single point with density of states (13 atoms, 9×9×9 k-mesh, 16×16×16 k-mesh for the density of states): 3.9 min on 16 vCPUs (AMD EPYC)."]}}